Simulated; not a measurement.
{"formula": "Zr3Mn2Ga", "space_group": "P4/mmm", "property": "magnetic ordering temperature, exchange couplings and magnons", "method": {"name": "r²SCAN linear response, with a classical Monte Carlo", "program": "The DFT code and UppASD 6.0.2"}, "notes": ["These values belong to the calculated collinear order, which may well not be the real one, and another order would have others.", "The spins are turned slightly, with all the electrons free to relax, and the energy is mapped on E = −Σ J e·e over pairs of unit vectors, so a positive J favours parallel spins.", "The Curie–Weiss temperature is much rougher than an ordering temperature, and can have the wrong sign where couplings compete.", "A coupling's neighbours are the number of such pairs that an atom of its first site has, on average.", "An element's sites are numbered as they come in the structure.", "The remaining notes are on the crystal's structure and ground state.", "r²SCAN can give a metal moments that are too large, or that the real one lacks, and can choose the wrong order.", "r²SCAN's large moments on Mn made several metals' volumes over 5% too large in our tests."], "caution": "Some of these results are doubtful; see the notes after them.", "values": {"neel_temperature_K": 807, "mean_field_temperature_K": 985, "curie_weiss_temperature_K": 609, "model_keeps_the_order": true, "magnon_bandwidth_meV": 227, "fastest_magnon_speed_km_per_s": 37, "slowest_magnon_speed_km_per_s": 27, "mean_spins_with_what_they_induce_μB": {"Mn": 2.74}, "chief_couplings": [{"pair": "Mn–Mn", "distance_Å": 3.08, "neighbours": 4, "spins": "parallel", "J_meV": 26.8}, {"pair": "Mn–Mn", "distance_Å": 3.99, "neighbours": 1, "spins": "opposed", "J_meV": 16.4}, {"pair": "Mn–Mn", "distance_Å": 4.36, "neighbours": 4, "spins": "parallel", "J_meV": 8.1}, {"pair": "Mn–Mn", "distance_Å": 5.04, "neighbours": 4, "spins": "opposed", "J_meV": -8.2}, {"pair": "Mn–Mn", "distance_Å": 5.91, "neighbours": 4, "spins": "opposed", "J_meV": -5.6}, {"pair": "Mn–Mn", "distance_Å": 6.16, "neighbours": 4, "spins": "parallel", "J_meV": 10.3}, {"pair": "Mn–Mn", "distance_Å": 7.93, "neighbours": 1, "spins": "opposed", "J_meV": -10.6}, {"pair": "Mn–Mn", "distance_Å": 8.51, "neighbours": 4, "spins": "opposed", "J_meV": -4.1}]}, "structure": {"cell": {"a": 3.081, "c": 11.92}, "sites": [["Zr", "1a", 0, 0, 0], ["Zr", "2g", 0, 0, 0.3355], ["Mn", "2h", 0.5, 0.5, 0.1673], ["Ga", "1d", 0.5, 0.5, 0.5]], "relaxed_in": "r²SCAN", "starting_structure": "a guess, made by putting other elements into a known structure and scaling its cell"}, "ground_state": {"method": "r²SCAN", "program": "dft", "energy_above_hull_meV_per_atom": 142, "magnetic_order": "antiferromagnetic"}, "notes_on_the_results": {"notes": ["In this calculation it is a metal. The moment on Zr2 (0.47 μB) counts as induced, and not as a spin. Induced moments are by Hirshfeld's partitioning.", "All of one atom's couplings add up to: Mn +255 meV. In such a sum each counts as positive where it favours this order. The model fades them out between 12 and 24 Å, and each sum is of the faded ones, though the chief couplings are given whole. In the model, parallel spins lie 49 meV per spin above this order, with the structure held.", "In the model this order is stable against every small turn, so no spiral, canting or other order lies lower.", "The magnons are from linear spin-wave theory without anisotropy. The higher magnons would be broadened by the electrons' spin flips.", "The response is on a k-mesh of 972 points, with a smearing of 0.1 eV.", "A metal's distant couplings converge slowly. In our test on 142 metals of up to 16 atoms, by the force theorem, a k-mesh 1.5 times as fine, with the couplings faded out by 36 Å, changed the mean-field temperature by a median 1%. It changed those stiffnesses and magnon speeds that we would give as values by a median 3%, and one in ten by over 14%, and it reversed the order's stability against small turns in 9 of the metals.", "The remaining notes are on the crystal's structure and ground state.", "The crystal's relaxation moved far from the starting structure."]}, "run_times": {"this_property": ["r²SCAN single point (6 atoms, 144 k-points, spin-polarised, light settings): 11 s on 4 vCPUs (AMD EPYC).", "r²SCAN single point with exchange couplings (6 atoms, 972 k-points, spin-polarised): 14 min on 8 vCPUs (Intel Xeon).", "UppASD, classical Heisenberg Monte Carlo temperature scan with the model's ground state and spin waves (2 spins and 1,008 couplings per cell, supercells of some thousands of spins): 8.5 min on 2 vCPUs (AMD EPYC).", "Together these used 2.1 vCPU-hours."]}}